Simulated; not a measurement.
{"material": "R-3m Bi(0001) on P6₃/mmc WS₂(0001)", "family": "metals on semiconductors and insulators", "design": {"substrate": "WS2", "film": "Bi", "fit": 1}, "method": "One abrupt interface between two stoichiometric slabs in vacuum, at 0 K, with the film strained to the substrate. Indices are on the axes of each space group's standard setting. Each crystal was relaxed beforehand in r²SCAN+rVV10 in VASP. The learned potential PET-MAD ranked its faces and endings, and with D3 chose the arrangement, and but for magnetic metals and some other magnets set the film's thinning and inner displacements and each slab's far face, which DFT holds as they are. r²SCAN+rVV10 in our DFT code (PAW, 480 eV, dipole correction) relaxed up to 6 Å on each side of the interface, and the same atoms of each slab alone, for up to three pairs of endings. The values are those of the pair with the highest work of separation less the cost of its two cuts, which is the potential's less what the bare slabs gain in DFT. Band edges are those of the unstrained bulk crystals in HSE06, plus any spin–orbit shift from r²SCAN in VASP, lined up by the atoms' potentials in each slab's middle, and followed to the interface along any field there.", "check_against_measurements": {"summary": "The barriers were compared with published measurements on 249 pairs, whatever face was measured and with a pair's two barriers related by its measured gap, and were 0.45 eV off for electrons and 0.53 for holes (root mean square), with the largest misses on wide gaps. Their differences between two substrates under one metal beat predicting none, though for electrons only narrowly without the gaps of over 5 eV, but those between two metals on one substrate didn't: they were 0.44 eV off against 0.38, though 70% of those measured at 0.2 eV or more had the right sign. The works were compared with those of 62 pairs, mostly from liquid drops on ceramics or glass and then raised by 28% (the median by which the solid metals' calculated surface energies exceed their liquids' measured surface tensions), and were 0.76 J/m² too high on average, most of all on nitrides, SiC and diamond, and their differences were worse than predicting none (1.04 against 0.54 J/m²). The dipole is unchecked. Where two metals' barriers were calculated to differ by 0.65 eV or more, the measured difference was typically a third of that, so a ranking of metals is the calculation's, and may not hold in real contacts. The 25 electron barriers that were calculated at 0.6 eV or less, with 1.5 eV or more for holes, were 0.5 eV too low on average. About a fifth of the library was added after this comparison: most of its magnets, ordered alloys and semimetals, every crystal of over 24 atoms, and those with Pr, Nd or a noble gas. Eleven electron barriers with those metals, seven of them Cr's, were then 0.77 eV off, or 0.43 without Cr on BN, which was 2.2 eV too low. Three more were stopped unfinished.", "properties": {"electron barrier": {"bar": "missed, with an error in a change of substrate of 0.63 eV, against a bar of 0.40 and 1.31 for predicting no change", "least_change_taken_as_resolved": "0.65 eV"}, "hole barrier": {"bar": "missed, with an error in a change of substrate of 0.80 eV, against a bar of 0.40 and 1.71 for predicting no change", "least_change_taken_as_resolved": "0.8 eV"}}, "failed": {"a barrier's change between two metals on one substrate": "an error of 0.44 eV, against a bar of 0.40 and 0.38 for predicting no change", "work of separation": "an error in a change of 1.04 J/m², against a bar of 0.45 and 0.54 for predicting no change"}}, "known_limit": "Against measurements of liquid metals on crystals with a gap, this method's works of separation did worse than predicting no change. They are those of ideal, clean faces, and can be many times the measured ones, above all on diamond, SiC and nitrides.", "warnings": ["Nothing tests how far the two crystals would react in time, or whether this interface could be grown. Other faces, endings or oxygen contents can give very different values."], "caution": "Some of these results are doubtful; see the notes after them.", "substrate": {"formula": "WS2", "space_group": "P6_3/mmc", "lattice_lengths_A": [3.167, 3.167, 12.419], "face": "(0001)", "cells_in_the_ending": 1, "outer_planes_before_relaxing": "S, W at 1.6 Å", "on_the_relaxed_bare_face": "each element's outermost atom lies at a depth of 0.0 Å for S and 1.6 Å for W", "hse06_gap_eV": 1.5, "r2scan_rvv10_gap_without_spin_orbit_coupling_eV": 1.11, "spin_orbit_coupling_included": true, "bare_ionisation_energy_eV": 5.46, "bare_electron_affinity_eV": 3.95}, "film": {"formula": "Bi", "space_group": "R-3m", "lattice_lengths_A": [4.524, 4.524, 12.052], "face": "(0001)", "cells_in_the_ending": 1, "outer_planes_before_relaxing": "Bi, Bi at 1.6 Å", "note": "The lattice lengths are the unstrained crystal's, and the bare levels the strained film's.", "bare_work_function_eV": 3.83}, "fit": "7 cells of Bi(0001) on 13 of WS₂(0001), with [5-4-10] along [7-5-20], in 112.9 Å² and 198 atoms; the film is strained by −4.6% and −4.6% in the plane and +7.3% along its normal", "values": {"electron_barrier_eV": 0.24, "hole_barrier_eV": 1.27, "work_of_separation_J_per_m2": 0.29, "shortest_distance_across_A": 3.4, "interface_dipole_eV": -0.36}, "standard_errors": {"electron_barrier_eV": 0.2, "hole_barrier_eV": 0.2, "interface_dipole_eV": 0.2}, "definitions": {"electron_barrier_eV": "The substrate's conduction edge less the Fermi level.", "hole_barrier_eV": "The Fermi level less the substrate's valence edge.", "work_of_separation_J_per_m2": "The energy to part the interface into two relaxed slabs, with the film still strained.", "shortest_distance_across_A": "The shortest distance between an atom of the substrate and one of the film.", "interface_dipole_eV": "How far joining raises the film's levels against the substrate's, from where a common vacuum level puts them.", "standard_errors": "Rough allowances for tied endings, a field in a slab, charge in r²SCAN's bands or a semimetal's gap on the k-mesh. They aren't statistical, and leave out the method's own error."}, "search": ["the learned potential PET-MAD, with D3's dispersion, relaxed 32 placings, and has a work of separation of 0.43 J/m² for this one", "WS₂ ends, before relaxing and in one cell of its face, in S, W at 1.6 Å", "Bi ends, before relaxing and in one cell of its face, in Bi, Bi at 1.6 Å"], "other_endings": [], "bonding": "shortest distance across 3.40 Å (Bi–S, the film's atom first); contacts within 1.17 times their covalent radii and 0.7 Å of both atoms' shortest: none", "structure": {"cell_A": [[-3.167, 10.972, 0.0], [-7.919, -8.229, 0.0], [0.0, 0.0, 50.4]], "symbols": "S W S S W S S W S S W S S W S S W S S W S S W S S W S S W S S W S S W S S W S S W S S W S S W S S W S S W S S W S S W S S W S S W S S W S S W S S W S S W S S W S S W S S W S S W S S W S S W S S W S S W S S W S S W S S W S S W S S W S S W S S W S S W S S W S S W S S W S S W S S W S S W S S W S S W S S W S S W S Bi Bi Bi Bi Bi Bi Bi Bi Bi Bi Bi Bi Bi Bi Bi Bi Bi Bi Bi Bi Bi Bi Bi Bi Bi Bi Bi Bi Bi Bi Bi Bi Bi Bi Bi Bi Bi Bi Bi Bi Bi Bi", "substrate_atoms": 156, "positions_from_the_learned_potential_A": [[-4.75, -4.57, 7.51], [-6.34, -3.66, 9.07], [-4.75, -4.57, 10.64], [-6.33, -3.66, 13.69], [-4.75, -4.57, 15.25], [-6.33, -3.66, 16.81], [-4.75, -4.57, 19.9], [-6.33, -3.66, 21.46], [-4.75, -4.57, 23.02], [-6.34, -3.65, 26.08], [-4.75, -4.57, 27.63], [-6.33, -3.66, 29.21], [-6.33, -1.83, 7.51], [-7.92, -0.92, 9.07], [-6.33, -1.83, 10.64], [-7.92, -0.91, 13.69], [-6.33, -1.83, 15.25], [-7.92, -0.91, 16.81], [-6.33, -1.83, 19.9], [-7.92, -0.91, 21.46], [-6.33, -1.83, 23.02], [-7.91, -0.91, 26.09], [-6.33, -1.83, 27.66], [-7.92, -0.91, 29.21], [-7.92, 0.91, 7.51], [-9.5, 1.83, 9.07], [-7.92, 0.91, 10.64], [-9.5, 1.83, 13.69], [-7.92, 0.91, 15.25], [-9.5, 1.83, 16.81], [-7.92, 0.91, 19.9], [-9.5, 1.83, 21.46], [-7.92, 0.91, 23.02], [-9.5, 1.83, 26.09], [-7.92, 0.92, 27.65], [-9.5, 1.83, 29.22], [-3.17, -1.83, 7.51], [-4.75, -0.92, 9.07], [-3.17, -1.83, 10.64], [-4.75, -0.91, 13.69], [-3.17, -1.83, 15.25], [-4.75, -0.91, 16.81], [-3.17, -1.83, 19.9], [-4.75, -0.91, 21.46], [-3.17, -1.83, 23.02], [-4.75, -0.92, 26.08], [-3.17, -1.82, 27.65], [-4.75, -0.9, 29.21], [-4.75, 0.91, 7.51], [-6.34, 1.83, 9.07], [-4.75, 0.91, 10.64], [-6.33, 1.83, 13.69], [-4.75, 0.91, 15.25], [-6.33, 1.83, 16.81], [-4.75, 0.91, 19.9], [-6.33, 1.83, 21.46], [-4.75, 0.91, 23.02], [-6.34, 1.82, 26.07], [-4.75, 0.92, 27.64], [-6.33, 1.85, 29.19], [-6.33, 3.66, 7.51], [-7.92, 4.57, 9.07], [-6.33, 3.66, 10.64], [-7.92, 4.57, 13.69], [-6.33, 3.66, 15.25], [-7.92, 4.57, 16.81], [-6.33, 3.66, 19.9], [-7.92, 4.57, 21.46], [-6.33, 3.66, 23.02], [-7.93, 4.58, 26.07], [-6.34, 3.66, 27.61], [-7.9, 4.58, 29.19], [-1.58, 0.91, 7.51], [-3.17, 1.83, 9.07], [-1.58, 0.91, 10.64], [-3.17, 1.83, 13.69], [-1.58, 0.91, 15.25], [-3.17, 1.83, 16.81], [-1.58, 0.91, 19.9], [-3.17, 1.83, 21.46], [-1.58, 0.91, 23.02], [-3.16, 1.82, 26.07], [-1.58, 0.92, 27.65], [-3.18, 1.84, 29.19], [-3.17, 3.66, 7.51], [-4.75, 4.57, 9.07], [-3.17, 3.66, 10.64], [-4.75, 4.57, 13.69], [-3.17, 3.66, 15.25], [-4.75, 4.57, 16.81], [-3.17, 3.66, 19.9], [-4.75, 4.57, 21.46], [-3.17, 3.66, 23.02], [-4.75, 4.57, 26.05], [-3.17, 3.66, 27.62], [-4.75, 4.58, 29.15], [-4.75, 6.4, 7.51], [-6.34, 7.31, 9.07], [-4.75, 6.4, 10.64], [-6.33, 7.31, 13.69], [-4.75, 6.4, 15.25], [-6.33, 7.31, 16.81], [-4.75, 6.4, 19.9], [-6.33, 7.31, 21.46], [-4.75, 6.4, 23.02], [-6.34, 7.33, 26.07], [-4.75, 6.4, 27.61], [-6.32, 7.31, 29.19], [-9.5, 3.66, 7.51], [-7.92, -6.4, 9.07], [-9.5, 3.66, 10.64], [-7.92, -6.4, 13.69], [-9.5, 3.66, 15.25], [-7.92, -6.4, 16.81], [-9.5, 3.66, 19.9], [-7.92, -6.4, 21.46], [-9.5, 3.66, 23.02], [-7.92, -6.4, 26.09], [-9.5, 3.66, 27.65], [-7.92, -6.4, 29.22], [-7.92, -4.57, 7.51], [-1.58, 4.57, 9.07], [-7.92, -4.57, 10.64], [-1.58, 4.57, 13.69], [-7.92, -4.57, 15.25], [-1.58, 4.57, 16.81], [-7.92, -4.57, 19.9], [-1.58, 4.57, 21.46], [-7.92, -4.57, 23.02], [-1.57, 4.58, 26.07], [-7.92, -4.57, 27.65], [-1.6, 4.57, 29.19], [-9.5, -1.83, 7.51], [-3.17, 7.31, 9.07], [-9.5, -1.83, 10.64], [-3.17, 7.31, 13.69], [-9.5, -1.83, 15.25], [-3.17, 7.31, 16.81], [-9.5, -1.83, 19.9], [-3.17, 7.31, 21.46], [-9.5, -1.83, 23.02], [-3.16, 7.33, 26.07], [-9.5, -1.83, 27.64], [-3.17, 7.3, 29.19], [-3.17, 9.14, 7.51], [-1.58, -0.92, 9.07], [-3.17, 9.14, 10.64], [-1.58, -0.91, 13.69], [-3.17, 9.14, 15.25], [-1.58, -0.91, 16.81], [-3.17, 9.14, 19.9], [-1.58, -0.91, 21.46], [-3.17, 9.14, 23.02], [-1.58, -0.91, 26.09], [-3.17, 9.15, 27.65], [-1.58, -0.91, 29.22], [-2.63, 6.04, 42.89], [-2.4, 3.56, 41.18], [-4.65, 4.6, 38.46], [-2.62, 6.03, 36.76], [-6.71, 3.15, 34.04], [-4.65, 4.6, 32.39], [-4.44, 2.12, 42.89], [-4.21, -0.36, 41.18], [-6.46, 0.68, 38.46], [-4.43, 2.11, 36.76], [-8.51, -0.77, 34.06], [-6.48, 0.66, 32.33], [-8.06, -5.72, 42.89], [-11.0, 2.77, 41.18], [-2.17, 1.07, 38.46], [-8.05, -5.72, 36.76], [-4.21, -0.35, 34.07], [-2.16, 1.06, 32.35], [-6.25, -1.8, 42.89], [-6.02, -4.28, 41.18], [-8.27, -3.24, 38.46], [-6.24, -1.81, 36.76], [-2.36, 3.55, 34.06], [-8.26, -3.24, 32.34], [-1.95, -1.41, 42.89], [-4.89, 7.08, 41.18], [-3.98, -2.85, 38.46], [-1.94, -1.41, 36.76], [-6.0, -4.28, 34.06], [-3.99, -2.82, 32.35], [-8.74, 1.73, 42.89], [-8.51, -0.76, 41.18], [-2.84, 8.52, 38.46], [-8.73, 1.72, 36.76], [-4.89, 7.11, 34.05], [-2.84, 8.54, 32.35], [-6.93, 5.65, 42.89], [-6.7, 3.16, 41.18], [-8.95, 4.21, 38.46], [-6.92, 5.64, 36.76], [-10.99, 2.77, 34.09], [-8.98, 4.21, 32.35]], "relaxed_positions_A": [[-4.75, -4.57, 7.51], [-6.34, -3.66, 9.07], [-4.75, -4.57, 10.64], [-6.33, -3.66, 13.69], [-4.75, -4.57, 15.25], [-6.33, -3.66, 16.81], [-4.75, -4.57, 19.9], [-6.33, -3.66, 21.46], [-4.75, -4.57, 23.02], [-6.34, -3.65, 26.09], [-4.75, -4.57, 27.63], [-6.33, -3.66, 29.22], [-6.33, -1.83, 7.51], [-7.92, -0.92, 9.07], [-6.33, -1.83, 10.64], [-7.92, -0.91, 13.69], [-6.33, -1.83, 15.25], [-7.92, -0.91, 16.81], [-6.33, -1.83, 19.9], [-7.92, -0.91, 21.46], [-6.33, -1.83, 23.02], [-7.91, -0.91, 26.09], [-6.33, -1.83, 27.67], [-7.93, -0.91, 29.23], [-7.92, 0.91, 7.51], [-9.5, 1.83, 9.07], [-7.92, 0.91, 10.64], [-9.5, 1.83, 13.69], [-7.92, 0.91, 15.25], [-9.5, 1.83, 16.81], [-7.92, 0.91, 19.9], [-9.5, 1.83, 21.46], [-7.92, 0.91, 23.02], [-9.5, 1.83, 26.09], [-7.92, 0.92, 27.65], [-9.5, 1.83, 29.22], [-3.17, -1.83, 7.51], [-4.75, -0.92, 9.07], [-3.17, -1.83, 10.64], [-4.75, -0.91, 13.69], [-3.17, -1.83, 15.25], [-4.75, -0.91, 16.81], [-3.17, -1.83, 19.9], [-4.75, -0.91, 21.46], [-3.17, -1.83, 23.02], [-4.75, -0.92, 26.09], [-3.17, -1.83, 27.65], [-4.75, -0.91, 29.23], [-4.75, 0.91, 7.51], [-6.34, 1.83, 9.07], [-4.75, 0.91, 10.64], [-6.33, 1.83, 13.69], [-4.75, 0.91, 15.25], [-6.33, 1.83, 16.81], [-4.75, 0.91, 19.9], [-6.33, 1.83, 21.46], [-4.75, 0.91, 23.02], [-6.34, 1.81, 26.07], [-4.75, 0.92, 27.64], [-6.33, 1.86, 29.19], [-6.33, 3.66, 7.51], [-7.92, 4.57, 9.07], [-6.33, 3.66, 10.64], [-7.92, 4.57, 13.69], [-6.33, 3.66, 15.25], [-7.92, 4.57, 16.81], [-6.33, 3.66, 19.9], [-7.92, 4.57, 21.46], [-6.33, 3.66, 23.02], [-7.94, 4.58, 26.06], [-6.34, 3.66, 27.6], [-7.89, 4.58, 29.19], [-1.58, 0.91, 7.51], [-3.17, 1.83, 9.07], [-1.58, 0.91, 10.64], [-3.17, 1.83, 13.69], [-1.58, 0.91, 15.25], [-3.17, 1.83, 16.81], [-1.58, 0.91, 19.9], [-3.17, 1.83, 21.46], [-1.58, 0.91, 23.02], [-3.16, 1.81, 26.07], [-1.58, 0.91, 27.66], [-3.18, 1.85, 29.2], [-3.17, 3.66, 7.51], [-4.75, 4.57, 9.07], [-3.17, 3.66, 10.64], [-4.75, 4.57, 13.69], [-3.17, 3.66, 15.25], [-4.75, 4.57, 16.81], [-3.17, 3.66, 19.9], [-4.75, 4.57, 21.46], [-3.17, 3.66, 23.02], [-4.75, 4.57, 26.03], [-3.17, 3.66, 27.61], [-4.76, 4.57, 29.15], [-4.75, 6.4, 7.51], [-6.34, 7.31, 9.07], [-4.75, 6.4, 10.64], [-6.33, 7.31, 13.69], [-4.75, 6.4, 15.25], [-6.33, 7.31, 16.81], [-4.75, 6.4, 19.9], [-6.33, 7.31, 21.46], [-4.75, 6.4, 23.02], [-6.34, 7.33, 26.06], [-4.75, 6.4, 27.6], [-6.32, 7.3, 29.19], [-9.5, 3.66, 7.51], [-7.92, -6.4, 9.07], [-9.5, 3.66, 10.64], [-7.92, -6.4, 13.69], [-9.5, 3.66, 15.25], [-7.92, -6.4, 16.81], [-9.5, 3.66, 19.9], [-7.92, -6.4, 21.46], [-9.5, 3.66, 23.02], [-7.92, -6.4, 26.09], [-9.5, 3.66, 27.65], [-7.92, -6.4, 29.23], [-7.92, -4.57, 7.51], [-1.58, 4.57, 9.07], [-7.92, -4.57, 10.64], [-1.58, 4.57, 13.69], [-7.92, -4.57, 15.25], [-1.58, 4.57, 16.81], [-7.92, -4.57, 19.9], [-1.58, 4.57, 21.46], [-7.92, -4.57, 23.02], [-1.57, 4.57, 26.07], [-7.92, -4.57, 27.66], [-1.61, 4.57, 29.2], [-9.5, -1.83, 7.51], [-3.17, 7.31, 9.07], [-9.5, -1.83, 10.64], [-3.17, 7.31, 13.69], [-9.5, -1.83, 15.25], [-3.17, 7.31, 16.81], [-9.5, -1.83, 19.9], [-3.17, 7.31, 21.46], [-9.5, -1.83, 23.02], [-3.15, 7.33, 26.07], [-9.5, -1.83, 27.64], [-3.18, 7.3, 29.2], [-3.17, 9.14, 7.51], [-1.58, -0.92, 9.07], [-3.17, 9.14, 10.64], [-1.58, -0.91, 13.69], [-3.17, 9.14, 15.25], [-1.58, -0.91, 16.81], [-3.17, 9.14, 19.9], [-1.58, -0.91, 21.46], [-3.17, 9.14, 23.02], [-1.58, -0.91, 26.09], [-3.16, 9.14, 27.66], [-1.58, -0.92, 29.23], [-2.64, 6.04, 42.97], [-2.42, 3.56, 41.27], [-4.67, 4.6, 38.55], [-2.64, 6.04, 36.85], [-6.7, 3.14, 34.17], [-4.63, 4.6, 32.54], [-4.45, 2.12, 42.97], [-4.23, -0.36, 41.27], [-6.48, 0.68, 38.55], [-4.45, 2.12, 36.85], [-8.5, -0.77, 34.21], [-6.46, 0.64, 32.5], [-8.07, -5.71, 42.97], [-11.01, 2.78, 41.27], [-2.18, 1.07, 38.55], [-8.06, -5.71, 36.86], [-4.19, -0.36, 34.22], [-2.13, 1.04, 32.51], [-6.26, -1.8, 42.97], [-6.04, -4.28, 41.27], [-8.29, -3.24, 38.55], [-6.25, -1.8, 36.85], [-2.35, 3.54, 34.19], [-8.24, -3.23, 32.49], [-1.96, -1.4, 42.97], [-4.9, 7.09, 41.27], [-3.99, -2.84, 38.55], [-1.96, -1.41, 36.86], [-5.99, -4.28, 34.21], [-3.98, -2.82, 32.5], [-8.75, 1.73, 42.97], [-8.52, -0.75, 41.27], [-2.86, 8.52, 38.55], [-8.74, 1.73, 36.86], [-4.87, 7.11, 34.19], [-2.82, 8.55, 32.51], [-6.94, 5.65, 42.97], [-6.71, 3.17, 41.27], [-8.97, 4.21, 38.55], [-6.93, 5.65, 36.85], [-10.98, 2.77, 34.26], [-8.99, 4.2, 32.51]], "largest_force_eV_per_A": 0.02}, "notes_on_the_results": {"warnings": ["The Fermi level has reached r²SCAN's own conduction band, whose carriers hold it back, so the barriers are less sure. The edges are read just behind the relaxed atoms.", "Bi has few states at its Fermi level, which its faces, strain or doping can therefore move, and it's calculated without spin–orbit coupling."]}, "run_times": ["structure search with the learned potential PET-MAD and D3 (198 atoms): 300 s on 16 vCPUs (AMD EPYC).", "r²SCAN+rVV10 potentials and edges of a bulk crystal in our DFT code (6 atoms): 7 s on 16 vCPUs (AMD EPYC).", "HSE06 band edges of a bulk crystal in our DFT code (6 atoms): 10 s on 16 vCPUs (AMD EPYC).", "r²SCAN+rVV10 relaxation of a slab in our DFT code, 3 runs (42 to 198 atoms): 30 to 519 s each on 16 vCPUs (AMD EPYC, Intel Xeon).", "r²SCAN+rVV10 single point of a slab in our DFT code, 2 runs (156 to 198 atoms): 121 to 266 s each on 60 vCPUs (Intel Xeon).", "r²SCAN+rVV10 single point of a slab in our DFT code (42 atoms): 20 s on 16 vCPUs (AMD EPYC)."]}